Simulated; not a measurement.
{"formula": "PdTi3S6", "space_group": "P-31c", "property": "Bader charges", "method": {"name": "r²SCAN, with Bader's analysis of the density", "program": "our DFT code", "known_error": "In our tests on over 100 crystals, our DFT code's and VASP's mean charges of an element differed by 0.01 e in the median, and by about 0.3 e at most, in perchlorates, where our DFT code's match a calculation with all the electrons."}, "notes": ["A Bader charge is not an oxidation state: in a salt it's usually smaller, and in an alloy it also counts how the atoms share the space.", "Our own script averages the atoms' charges, and gives any maximum of the density on a bond between two like atoms of a non-metal or metalloid to those atoms.", "Electrons between the atoms, as in an electride, count as an atom's unless the density has a maximum there."], "values": {"mean_charges_e": {"Pd": 0.41, "Ti": 1.79, "S": -0.96}, "mean_basin_volumes_Å3": {"Pd": 15.7, "Ti": 8.9, "S": 23.1}}, "structure": {"cell": {"a": 5.938, "c": 11.852}, "sites": [["Pd", "2c", "1/3", "2/3", 0.25], ["Ti", "2b", 0, 0, 0], ["Ti", "4f", "1/3", "2/3", 0.5061], ["S", "12i", 0, 0.3316, 0.6199]], "relaxed_in": "r²SCAN", "starting_structure": "a guess, made by putting other elements into another crystal's structure, and relaxing or resizing it with learned potentials"}, "ground_state": {"method": "r²SCAN", "program": "our DFT code", "energy_above_hull_meV_per_atom": 0, "magnetic_order": "none"}, "run_times": {"this_property": ["Our DFT code, r²SCAN single point with Bader charges (20 atoms, 324 k-points): 26 s on 16 vCPUs (AMD EPYC)."]}}